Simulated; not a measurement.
{"material": "P6₃mc GaN(11-20) on R-3c Al₆Ge₅(10-11)", "family": "junctions of semiconductors and insulators", "design": {"substrate": "Al6Ge5", "film": "GaN", "fit": 1}, "method": "One abrupt interface between two stoichiometric slabs in vacuum, at 0 K, with the film strained to the substrate. Indices are on the axes of each space group's standard setting. Each crystal was relaxed beforehand in r²SCAN+rVV10 in VASP. The learned potential PET-MAD ranked its faces and endings, and with D3 chose the arrangement, and but for magnetic metals and some other magnets set the film's thinning and inner displacements and each slab's far face, which DFT holds as they are. r²SCAN+rVV10 in our DFT code (PAW, 480 eV, dipole correction) relaxed up to 6 Å on each side of the interface, and the same atoms of each slab alone, for up to three pairs of endings. The values are those of the pair with the highest work of separation less the cost of its two cuts, which is the potential's less what the bare slabs gain in DFT. Band edges are those of the unstrained bulk crystals in HSE06, plus any spin–orbit shift from r²SCAN in VASP, lined up by the atoms' potentials in each slab's middle, and followed to the interface along any field there.", "check_against_measurements": {"summary": "The valence offsets were compared with published measurements on 103 pairs, whatever face was measured, and the conduction offsets on 40, many of them derived from measured gaps. They were 0.91 and 0.93 eV off (root mean square). Half of the valence offsets were within 0.38 eV, but 19 missed by over 1 eV, and the worst by 3.9 eV. Sorted afterwards, those with a face that is said to be made neutral by a partly filled plane, or with a warning of a field, did no better than predicting no change, and those with a gap of over 6 eV were about 1.2 eV off. The work and the dipole are unchecked. About a fifth of the library was added after this comparison: most of its magnets, ordered alloys and semimetals, every crystal of over 24 atoms, and those with Pr, Nd or a noble gas.", "properties": {"valence offset": {"bar": "missed, with a mean error in a change of 0.92 eV, against a bar of 0.35 and 1.76 for predicting no change", "least_change_taken_as_resolved": "0.95 eV"}, "conduction offset": {"bar": "missed, with a mean error in a change of 0.70 eV, against a bar of 0.35 and 1.42 for predicting no change", "least_change_taken_as_resolved": "0.95 eV"}}}, "warnings": ["Nothing tests how far the two crystals would react in time, or whether this interface could be grown. Other faces, endings or oxygen contents can give very different values."], "caution": "Some of these results are doubtful; see the notes after them.", "substrate": {"formula": "Al6Ge5", "space_group": "R-3c", "lattice_lengths_A": [11.421, 11.421, 11.629], "face": "(10-11)", "cells_in_the_ending": 1, "outer_planes_before_relaxing": "Al, AlGe at 0.8 Å, AlGe at 1.3 Å, Ge at 2.0 Å (the cut goes through a plane of Al₂, and leaves it partly filled, with Al)", "on_the_relaxed_bare_face": "each element's outermost atom lies at a depth of 0.0 Å for Ge and 0.3 Å for Al", "hse06_gap_eV": 0.81, "r2scan_rvv10_gap_without_spin_orbit_coupling_eV": 0.7, "spin_orbit_coupling_included": true, "bare_ionisation_energy_eV": 4.71, "bare_electron_affinity_eV": 3.9}, "film": {"formula": "GaN", "space_group": "P6_3mc", "lattice_lengths_A": [3.182, 3.182, 5.183], "face": "(11-20)", "cells_in_the_ending": 1, "outer_planes_before_relaxing": "Ga₂N₂, Ga₂N₂ at 1.6 Å", "on_the_relaxed_bare_face": "each element's outermost atom lies at a depth of 0.0 Å for N and 0.2 Å for Ga", "note": "The lattice lengths are the unstrained crystal's, and the bare levels the strained film's.", "hse06_gap_eV": 3.2, "r2scan_rvv10_gap_without_spin_orbit_coupling_eV": 2.32, "spin_orbit_coupling_included": true, "bare_ionisation_energy_eV": 6.64, "bare_electron_affinity_eV": 3.44}, "fit": "2 cells of GaN(11-20) on 1 of Al₆Ge₅(10-11), with [1-10-1] along [1-10-1], in 58.1 Å² and 162 atoms; the film is strained by +3.6% and −1.8% in the plane and −0.6% along its normal", "values": {"valence_offset_eV": -1.86, "conduction_offset_eV": 0.54, "work_of_separation_J_per_m2": 1.98, "shortest_distance_across_A": 1.85, "interface_dipole_eV": 0.07, "alignment": "straddling (type I), with the lower conduction edge in Al₆Ge₅ and the higher valence edge in Al₆Ge₅"}, "standard_errors": {}, "definitions": {"valence_offset_eV": "The film's valence edge less the substrate's.", "conduction_offset_eV": "The film's conduction edge less the substrate's.", "work_of_separation_J_per_m2": "The energy to part the interface into two relaxed slabs, with the film still strained.", "shortest_distance_across_A": "The shortest distance between an atom of the substrate and one of the film.", "interface_dipole_eV": "How far joining raises the film's levels against the substrate's, from where a common vacuum level puts them."}, "search": ["the learned potential PET-MAD, with D3's dispersion, relaxed 32 placings, and has a work of separation of 2.13 J/m² for this one", "Al₆Ge₅ ends, before relaxing and in one cell of its face, in Al, AlGe at 0.8 Å, AlGe at 1.3 Å, Ge at 2.0 Å (the cut goes through a plane of Al₂, and leaves it partly filled, with Al)", "GaN ends, before relaxing and in one cell of its face, in Ga₂N₂, Ga₂N₂ at 1.6 Å"], "other_endings": [], "bonding": "shortest distance across 1.85 Å (N–Al, the film's atom first); contacts within 1.17 times their covalent radii and 0.7 Å of both atoms' shortest: N–Al 5.2 per nm² at 1.85–1.90 Å, N–Ge 1.7 per nm² at 1.98 Å, Ga–Ge 3.4 per nm² at 2.43–2.71 Å", "structure": {"cell_A": [[7.649, 0.0, 0.0], [-0.878, 7.598, 0.0], [0.0, 0.0, 53.76]], "symbols": "Al Al Ge Ge Al Ge Al Ge Ge Al Al Al Al Ge Ge Al Ge Al Ge Ge Al Al Al Al Ge Ge Al Ge Al Ge Ge Al Al Al Al Ge Ge Al Ge Al Ge Ge Al Al Al Al Ge Ge Al Ge Al Ge Ge Al Al Al Al Ge Ge Al Ge Al Ge Ge Al Al Ga Ga N N Ga Ga N N Ga Ga N N Ga Ga N N Ga Ga N N Ga Ga N N Ga Ga N N Ga Ga N N Ga Ga N N Ga Ga N N Ga Ga N N Ga Ga N N Ga Ga N N Ga Ga N N Ga Ga N N Ga Ga N N Ga Ga N N Ga Ga N N Ga Ga N N Ga Ga N N Ga Ga N N Ga Ga N N Ga Ga N N Ga Ga N N", "substrate_atoms": 66, "positions_from_the_learned_potential_A": [[6.13, 3.39, 7.13], [4.46, 6.59, 7.28], [6.7, 1.05, 6.76], [3.73, 4.06, 7.08], [1.03, 0.56, 8.17], [-0.39, 5.58, 7.96], [5.07, 4.87, 9.15], [2.4, 2.59, 8.77], [3.46, 6.91, 9.57], [6.18, 1.14, 9.33], [0.39, 3.79, 9.72], [1.08, 6.36, 10.11], [3.82, 1.62, 10.62], [5.85, 3.26, 10.91], [0.32, 0.43, 11.04], [4.15, 5.34, 11.54], [1.82, 4.62, 11.94], [1.3, 2.21, 12.54], [5.86, 6.58, 12.74], [3.54, 0.97, 13.07], [5.13, 3.05, 13.28], [-0.06, 5.07, 13.71], [2.44, 6.19, 13.93], [5.78, 0.61, 14.36], [-0.28, 2.69, 14.57], [4.17, 4.68, 14.9], [1.96, 1.45, 15.1], [0.56, 6.63, 15.71], [5.87, 5.84, 16.31], [2.91, 3.27, 16.51], [5.26, 0.32, 16.84], [7.15, 2.14, 17.05], [1.22, 4.81, 17.48], [2.04, 7.43, 17.7], [4.64, 2.5, 18.13], [6.53, 4.32, 18.34], [1.22, 1.37, 18.67], [5.04, 6.4, 18.87], [2.7, 5.61, 19.47], [2.18, 3.19, 20.07], [6.74, 7.56, 20.28], [4.42, 1.96, 20.6], [6.01, 4.04, 20.81], [0.82, 6.05, 21.24], [3.32, 7.17, 21.47], [6.66, 1.59, 21.9], [0.6, 3.67, 22.11], [5.05, 5.67, 22.44], [2.83, 2.44, 22.64], [2.45, 0.04, 23.35], [6.84, 6.9, 23.65], [3.7, 4.29, 24.02], [6.22, 1.36, 24.32], [0.5, 3.14, 24.6], [2.24, 5.9, 25.21], [3.87, 1.15, 25.39], [5.61, 3.67, 25.38], [-0.18, 5.4, 25.76], [1.88, 2.61, 26.7], [5.84, 7.26, 26.18], [3.67, 6.68, 27.23], [2.14, 4.92, 28.15], [7.47, 1.34, 27.87], [5.43, 2.63, 27.56], [-0.5, 4.66, 28.2], [3.51, 1.15, 28.06], [2.56, 5.6, 46.77], [-0.24, 4.69, 46.77], [3.91, 6.81, 47.0], [0.81, 6.17, 47.0], [4.75, 3.49, 45.48], [5.07, 6.62, 45.48], [6.05, 4.94, 45.44], [7.23, 0.48, 45.44], [2.64, 5.39, 43.83], [-0.46, 4.73, 43.83], [3.93, 6.84, 43.86], [0.83, 6.19, 43.86], [4.77, 3.48, 42.28], [5.05, 6.63, 42.28], [6.05, 4.94, 42.28], [7.23, 0.48, 42.28], [2.64, 5.38, 40.69], [-0.47, 4.73, 40.69], [3.92, 6.84, 40.69], [0.84, 6.18, 40.69], [4.77, 3.48, 39.11], [5.05, 6.63, 39.11], [6.05, 4.94, 39.11], [7.23, 0.48, 39.11], [2.64, 5.38, 37.53], [-0.47, 4.73, 37.53], [3.92, 6.84, 37.53], [0.84, 6.18, 37.53], [4.77, 3.48, 35.95], [5.05, 6.63, 35.95], [6.05, 4.94, 35.95], [7.23, 0.48, 35.95], [2.64, 5.38, 34.39], [-0.46, 4.74, 34.39], [3.92, 6.84, 34.35], [0.84, 6.18, 34.37], [4.77, 3.47, 32.82], [5.06, 6.63, 32.79], [6.05, 4.94, 32.81], [7.23, 0.48, 32.78], [2.65, 5.38, 31.26], [-0.46, 4.75, 31.27], [3.94, 6.85, 31.16], [0.87, 6.15, 31.28], [4.75, 3.55, 29.7], [5.07, 6.68, 29.59], [6.05, 5.01, 29.69], [7.34, 0.45, 29.61], [6.83, 1.8, 46.77], [4.02, 0.89, 46.77], [0.53, 3.01, 47.0], [5.08, 2.37, 47.0], [0.49, 7.29, 45.48], [1.68, 2.82, 45.48], [2.66, 1.14, 45.44], [2.97, 4.27, 45.44], [6.9, 1.59, 43.83], [3.8, 0.94, 43.83], [0.55, 3.04, 43.86], [5.1, 2.39, 43.86], [0.5, 7.28, 42.28], [1.66, 2.83, 42.28], [2.67, 1.14, 42.28], [2.97, 4.28, 42.28], [6.9, 1.58, 40.69], [3.79, 0.94, 40.69], [0.54, 3.04, 40.69], [5.1, 2.38, 40.69], [0.5, 7.28, 39.11], [1.66, 2.83, 39.11], [2.67, 1.14, 39.11], [2.97, 4.28, 39.11], [6.9, 1.58, 37.53], [3.79, 0.94, 37.53], [0.54, 3.04, 37.53], [5.1, 2.38, 37.53], [0.5, 7.28, 35.95], [1.66, 2.83, 35.95], [2.67, 1.14, 35.95], [2.97, 4.28, 35.95], [6.9, 1.57, 34.38], [3.8, 0.93, 34.39], [0.53, 3.04, 34.37], [5.11, 2.37, 34.37], [0.51, 7.29, 32.81], [1.68, 2.84, 32.82], [2.68, 1.15, 32.79], [2.98, 4.27, 32.81], [6.9, 1.56, 31.2], [3.81, 0.93, 31.23], [0.5, 3.04, 31.24], [5.11, 2.38, 31.21], [0.59, 7.07, 29.58], [1.65, 2.77, 29.74], [2.63, 1.1, 29.69], [2.94, 4.23, 29.72]], "relaxed_positions_A": [[6.13, 3.39, 7.13], [4.46, 6.59, 7.28], [6.7, 1.05, 6.76], [3.73, 4.06, 7.08], [1.03, 0.56, 8.17], [-0.39, 5.58, 7.96], [5.07, 4.87, 9.15], [2.4, 2.59, 8.77], [3.46, 6.91, 9.57], [6.18, 1.14, 9.33], [0.39, 3.79, 9.72], [1.08, 6.36, 10.11], [3.82, 1.62, 10.62], [5.85, 3.26, 10.91], [0.32, 0.43, 11.04], [4.15, 5.34, 11.54], [1.82, 4.62, 11.94], [1.3, 2.21, 12.54], [5.86, 6.58, 12.74], [3.54, 0.97, 13.07], [5.13, 3.05, 13.28], [-0.06, 5.07, 13.71], [2.44, 6.19, 13.93], [5.78, 0.61, 14.36], [-0.28, 2.69, 14.57], [4.17, 4.68, 14.9], [1.96, 1.45, 15.1], [0.56, 6.63, 15.71], [5.87, 5.84, 16.31], [2.91, 3.27, 16.51], [5.26, 0.32, 16.84], [7.15, 2.14, 17.05], [1.22, 4.81, 17.48], [2.04, 7.43, 17.7], [4.64, 2.5, 18.13], [6.53, 4.32, 18.34], [1.22, 1.37, 18.67], [5.04, 6.4, 18.87], [2.7, 5.61, 19.47], [2.18, 3.19, 20.07], [6.74, 7.56, 20.28], [4.42, 1.96, 20.6], [6.01, 4.04, 20.81], [0.82, 6.05, 21.24], [3.32, 7.17, 21.47], [6.66, 1.59, 21.9], [0.6, 3.67, 22.11], [5.05, 5.67, 22.44], [2.83, 2.44, 22.64], [2.43, 0.02, 23.34], [6.81, 6.92, 23.68], [3.7, 4.3, 24.03], [6.18, 1.37, 24.34], [0.43, 3.18, 24.62], [2.23, 5.88, 25.24], [3.83, 1.16, 25.39], [5.56, 3.73, 25.5], [-0.17, 5.39, 25.89], [1.9, 2.61, 26.63], [5.82, 7.24, 26.19], [3.65, 6.67, 27.26], [2.01, 5.02, 28.2], [7.4, 1.36, 27.82], [5.28, 2.57, 27.59], [-0.58, 4.45, 28.28], [3.32, 1.11, 28.06], [2.53, 5.65, 46.79], [-0.28, 4.74, 46.79], [3.87, 6.87, 47.02], [0.78, 6.22, 47.02], [4.72, 3.55, 45.5], [5.03, 6.68, 45.5], [6.01, 4.99, 45.46], [7.19, 0.53, 45.46], [2.6, 5.44, 43.85], [-0.5, 4.79, 43.85], [3.89, 6.89, 43.88], [0.8, 6.24, 43.88], [4.73, 3.53, 42.3], [5.01, 6.69, 42.3], [6.02, 4.99, 42.3], [7.2, 0.53, 42.3], [2.6, 5.43, 40.72], [-0.51, 4.79, 40.72], [3.88, 6.89, 40.72], [0.8, 6.23, 40.72], [4.73, 3.53, 39.14], [5.01, 6.69, 39.14], [6.02, 4.99, 39.14], [7.2, 0.53, 39.14], [2.6, 5.43, 37.55], [-0.51, 4.79, 37.55], [3.88, 6.89, 37.55], [0.8, 6.23, 37.55], [4.73, 3.53, 35.97], [5.01, 6.69, 35.97], [6.02, 4.99, 35.97], [7.2, 0.53, 35.97], [2.6, 5.44, 34.4], [-0.5, 4.79, 34.4], [3.88, 6.9, 34.39], [0.8, 6.23, 34.41], [4.73, 3.52, 32.82], [5.01, 6.69, 32.8], [6.0, 5.0, 32.84], [7.19, 0.53, 32.8], [2.6, 5.44, 31.27], [-0.5, 4.81, 31.3], [3.89, 6.91, 31.19], [0.82, 6.22, 31.31], [4.67, 3.6, 29.7], [5.02, 6.7, 29.59], [6.01, 5.04, 29.72], [7.28, 0.49, 29.6], [6.79, 1.85, 46.79], [3.98, 0.94, 46.79], [0.49, 3.07, 47.02], [5.04, 2.42, 47.02], [0.45, 7.35, 45.5], [1.64, 2.88, 45.5], [2.63, 1.19, 45.46], [2.93, 4.33, 45.46], [6.86, 1.64, 43.85], [3.77, 0.99, 43.85], [0.51, 3.09, 43.88], [5.06, 2.45, 43.88], [0.47, 7.33, 42.3], [1.63, 2.89, 42.3], [2.63, 1.2, 42.3], [2.93, 4.33, 42.3], [6.86, 1.63, 40.72], [3.76, 0.99, 40.72], [0.5, 3.09, 40.72], [5.06, 2.43, 40.72], [0.47, 7.33, 39.14], [1.63, 2.89, 39.14], [2.63, 1.2, 39.14], [2.93, 4.33, 39.14], [6.86, 1.63, 37.55], [3.76, 0.99, 37.55], [0.5, 3.09, 37.55], [5.06, 2.43, 37.55], [0.47, 7.33, 35.97], [1.63, 2.89, 35.97], [2.63, 1.2, 35.97], [2.93, 4.33, 35.97], [6.86, 1.63, 34.39], [3.76, 0.99, 34.4], [0.49, 3.09, 34.41], [5.07, 2.43, 34.4], [0.47, 7.35, 32.83], [1.63, 2.89, 32.83], [2.63, 1.2, 32.83], [2.94, 4.33, 32.84], [6.85, 1.61, 31.19], [3.74, 1.0, 31.23], [0.44, 3.09, 31.3], [5.06, 2.43, 31.23], [0.56, 7.11, 29.57], [1.51, 2.89, 29.71], [2.54, 1.2, 29.72], [2.88, 4.31, 29.73]], "largest_force_eV_per_A": 0.074}, "notes_on_the_results": {"warnings": ["Alone, the slab of Al₆Ge₅ has states deep in its gap, as a face that isn't fully reconstructed does. Its bare levels, the dipole and the work may therefore be far from a real surface's, and so may the line-up where the crystals hardly bond.", "The joined cell has rearranged, moving an atom of Al in Al₆Ge₅ by 2.1 Å, and another search could end elsewhere.", "Alone, the slab of Al₆Ge₅ has rearranged, moving an atom of Al by 2.1 Å, much as in the joined cell. Its bare levels are that slab's, and the work is measured against it."]}, "run_times": ["structure search with the learned potential PET-MAD and D3 (162 atoms): 546 s on 16 vCPUs (AMD EPYC).", "r²SCAN+rVV10 potentials and edges of a bulk crystal in our DFT code, 2 runs (4 to 22 atoms): 6 to 7 s each on 16 vCPUs (AMD EPYC, Intel Xeon).", "HSE06 band edges of a bulk crystal in our DFT code (22 atoms): 8 s on 60 vCPUs (AMD EPYC).", "HSE06 band edges of a bulk crystal in our DFT code (4 atoms): 9 s on 16 vCPUs (Intel Xeon).", "r²SCAN+rVV10 relaxation of a slab in our DFT code, 3 runs (66 to 162 atoms): 56 to 411 s each on 16 vCPUs (AMD EPYC).", "r²SCAN+rVV10 single point of a slab in our DFT code, 3 runs (66 to 162 atoms): 52 to 300 s each on 16 vCPUs (AMD EPYC, Intel Xeon)."]}